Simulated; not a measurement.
{"material": "I-4 ZnIn₂Se₄(100) on F-43m SiGe(110)", "family": "junctions of semiconductors and insulators", "design": {"substrate": "SiGe", "film": "ZnIn2Se4", "fit": 1}, "method": "One abrupt interface between two stoichiometric slabs in vacuum, at 0 K, with the film strained to the substrate. Indices are on the axes of each space group's standard setting. Each crystal was relaxed beforehand in r²SCAN+rVV10 in VASP. The learned potential PET-MAD ranked its faces and endings, and with D3 chose the arrangement, and but for magnetic metals and some other magnets set the film's thinning and inner displacements and each slab's far face, which DFT holds as they are. r²SCAN+rVV10 in our DFT code (PAW, 480 eV, dipole correction) relaxed up to 6 Å on each side of the interface, and the same atoms of each slab alone, for up to three pairs of endings. The values are those of the pair with the highest work of separation less the cost of its two cuts, which is the potential's less what the bare slabs gain in DFT. Band edges are those of the unstrained bulk crystals in HSE06, plus any spin–orbit shift from r²SCAN in VASP, lined up by the atoms' potentials in each slab's middle, and followed to the interface along any field there.", "check_against_measurements": {"summary": "The valence offsets were compared with published measurements on 103 pairs, whatever face was measured, and the conduction offsets on 40, many of them derived from measured gaps. They were 0.91 and 0.93 eV off (root mean square). Half of the valence offsets were within 0.38 eV, but 19 missed by over 1 eV, and the worst by 3.9 eV. Sorted afterwards, those with a face that is said to be made neutral by a partly filled plane, or with a warning of a field, did no better than predicting no change, and those with a gap of over 6 eV were about 1.2 eV off. The work and the dipole are unchecked. About a fifth of the library was added after this comparison: most of its magnets, ordered alloys and semimetals, every crystal of over 24 atoms, and those with Pr, Nd or a noble gas.", "properties": {"valence offset": {"bar": "missed, with a mean error in a change of 0.92 eV, against a bar of 0.35 and 1.76 for predicting no change", "least_change_taken_as_resolved": "0.95 eV"}, "conduction offset": {"bar": "missed, with a mean error in a change of 0.70 eV, against a bar of 0.35 and 1.42 for predicting no change", "least_change_taken_as_resolved": "0.95 eV"}}}, "known_limit": "Our DFT code often warns that a k-mesh, which is shifted off Γ, lacks the crystal's symmetry. For 107 bulk crystals with that warning, the HSE06 gaps were within 0.1 eV of VASP's. Its effect on the slabs is untested.", "warnings": ["Nothing tests how far the two crystals would react in time, or whether this interface could be grown. Other faces, endings or oxygen contents can give very different values."], "caution": "Some of these results are doubtful; see the notes after them.", "substrate": {"formula": "SiGe", "space_group": "F-43m", "lattice_lengths_A": [5.53, 5.53, 5.53], "face": "(110)", "cells_in_the_ending": 1, "outer_planes_before_relaxing": "SiGe, SiGe at 2.0 Å", "on_the_relaxed_bare_face": "each element's outermost atom lies at a depth of 0.0 Å for Ge and 0.8 Å for Si", "hse06_gap_eV": 1.01, "r2scan_rvv10_gap_without_spin_orbit_coupling_eV": 0.72, "spin_orbit_coupling_included": true, "bare_ionisation_energy_eV": 5.11, "bare_electron_affinity_eV": 4.1}, "film": {"formula": "ZnIn2Se4", "space_group": "I-4", "lattice_lengths_A": [5.704, 5.704, 11.548], "face": "(100)", "cells_in_the_ending": 1, "outer_planes_before_relaxing": "Se₂, ZnIn₂ at 1.6 Å, Se₃ at 3.0 Å (the cut goes through a plane of Se₃, and leaves it partly filled, with Se₂)", "on_the_relaxed_bare_face": "each element's outermost atom lies at a depth of 0.0 Å for Se, 1.4 Å for In and 2.0 Å for Zn", "note": "The lattice lengths are the unstrained crystal's, and the bare levels the strained film's.", "hse06_gap_eV": 1.82, "r2scan_rvv10_gap_without_spin_orbit_coupling_eV": 1.47, "spin_orbit_coupling_included": true, "bare_ionisation_energy_eV": 6.76, "bare_electron_affinity_eV": 4.94}, "fit": "1 cell of ZnIn₂Se₄(100) on 3 of SiGe(110), with [010] along [001], in 64.9 Å² and 134 atoms; the film is strained by +1.6% and −3.0% in the plane and +1.2% along its normal", "values": {"valence_offset_eV": -1.19, "conduction_offset_eV": -0.38, "work_of_separation_J_per_m2": 1.12, "shortest_distance_across_A": 2.29, "interface_dipole_eV": 0.46, "alignment": "staggered (type II), with the lower conduction edge in ZnIn₂Se₄ and the higher valence edge in SiGe"}, "standard_errors": {}, "definitions": {"valence_offset_eV": "The film's valence edge less the substrate's.", "conduction_offset_eV": "The film's conduction edge less the substrate's.", "work_of_separation_J_per_m2": "The energy to part the interface into two relaxed slabs, with the film still strained.", "shortest_distance_across_A": "The shortest distance between an atom of the substrate and one of the film.", "interface_dipole_eV": "How far joining raises the film's levels against the substrate's, from where a common vacuum level puts them."}, "search": ["the learned potential PET-MAD, with D3's dispersion, relaxed 32 placings, and has a work of separation of 1.10 J/m² for this one", "SiGe ends, before relaxing and in one cell of its face, in SiGe, SiGe at 2.0 Å", "ZnIn₂Se₄ ends, before relaxing and in one cell of its face, in Se₂, ZnIn₂ at 1.6 Å, Se₃ at 3.0 Å (the cut goes through a plane of Se₃, and leaves it partly filled, with Se₂)", "the far face of SiGe, away from the interface, is capped with hydrogen, which the count of atoms includes"], "other_endings": [], "bonding": "shortest distance across 2.29 Å (Se–Si, the film's atom first); contacts within 1.17 times their covalent radii and 0.7 Å of both atoms' shortest: Se–Si 3.1 per nm² at 2.29–2.34 Å, In–Ge 3.1 per nm² at 2.72–2.73 Å", "structure": {"cell_A": [[0.0, 5.53, 0.0], [-11.732, 0.0, 0.0], [0.0, 0.0, 60.48]], "symbols": "Ge Si Ge Si Ge Si Ge Si Ge Si Ge Si Ge Si Ge Si Ge Si Ge Si Ge Si Ge Si H H Ge Si Ge Si Ge Si Ge Si Ge Si Ge Si Ge Si Ge Si Ge Si Ge Si Ge Si Ge Si H H Ge Si Ge Si Ge Si Ge Si Ge Si Ge Si Ge Si Ge Si Ge Si Ge Si Ge Si Ge Si H H Se Se Zn In In Se Se Se Se Zn In In Se Se Se Se Zn In In Se Se Se Se Zn In In Se Se Se Se Zn In In Se Se Se Se Zn In In Se Se Se Se Zn In In Se Se Se Se Zn In In Se Se", "substrate_atoms": 78, "positions_from_the_learned_potential_A": [[-5.86, 2.75, 7.78], [-3.9, 1.4, 7.76], [-7.81, 0.0, 9.7], [-5.86, 4.15, 9.7], [-5.86, 2.77, 11.65], [-7.82, 1.38, 11.65], [-7.82, 0.0, 13.61], [-5.87, 4.15, 13.61], [-5.87, 2.77, 15.56], [-7.82, 1.38, 15.56], [-7.82, 5.53, 17.52], [-5.87, 4.15, 17.52], [-5.87, 2.77, 19.47], [-7.82, 1.38, 19.47], [-7.82, 0.0, 21.43], [-5.87, 4.15, 21.43], [-5.87, 2.77, 23.39], [-7.82, 1.38, 23.39], [-7.8, 0.02, 25.39], [-5.86, 4.14, 25.35], [-5.85, 2.73, 27.29], [-7.86, 1.36, 27.43], [-7.92, 5.37, 29.38], [-5.84, 4.2, 29.15], [-5.86, 3.64, 6.53], [-3.9, 0.52, 6.56], [-1.95, 2.75, 7.78], [-11.72, 1.4, 7.76], [-3.9, 0.0, 9.7], [-1.95, 4.15, 9.7], [-1.95, 2.77, 11.65], [-3.91, 1.38, 11.65], [-3.91, 0.0, 13.61], [-1.96, 4.15, 13.61], [-1.96, 2.77, 15.56], [-3.91, 1.38, 15.56], [-3.91, 5.53, 17.52], [-1.96, 4.15, 17.52], [-1.96, 2.77, 19.47], [-3.91, 1.38, 19.47], [-3.91, 0.0, 21.43], [-1.96, 4.15, 21.43], [-1.96, 2.77, 23.39], [-3.91, 1.38, 23.39], [-3.9, 0.03, 25.39], [-1.99, 4.13, 25.36], [-1.94, 2.9, 27.42], [-3.85, 1.41, 27.39], [-3.81, 0.01, 29.36], [-1.95, 4.02, 29.65], [-1.95, 3.64, 6.53], [-11.72, 0.52, 6.56], [-9.77, 2.75, 7.78], [-7.81, 1.4, 7.76], [-11.72, 0.0, 9.7], [-9.77, 4.15, 9.7], [-9.77, 2.77, 11.65], [-11.73, 1.38, 11.65], [0.0, 0.0, 13.61], [-9.78, 4.15, 13.61], [-9.78, 2.77, 15.56], [0.0, 1.38, 15.56], [0.0, 5.53, 17.52], [-9.78, 4.15, 17.52], [-9.78, 2.77, 19.47], [0.0, 1.38, 19.47], [0.0, 0.0, 21.43], [-9.78, 4.15, 21.43], [-9.78, 2.77, 23.39], [0.0, 1.38, 23.39], [-0.04, 5.5, 25.29], [-9.77, 4.18, 25.29], [-9.8, 2.71, 27.14], [-0.07, 1.4, 27.18], [-0.05, 5.49, 29.08], [-9.91, 3.98, 29.11], [-9.77, 3.64, 6.53], [-7.81, 0.52, 6.56], [-11.65, 3.02, 53.95], [-3.16, 0.21, 53.9], [-4.04, 4.8, 51.99], [-10.76, 4.11, 51.91], [-1.63, 1.68, 52.57], [-5.95, 0.41, 51.01], [-8.74, 2.87, 50.9], [-2.81, 3.21, 50.72], [-0.2, 0.4, 50.63], [-10.29, 1.68, 49.34], [-4.4, 1.71, 49.35], [-7.35, 4.47, 49.37], [-0.1, 3.18, 48.1], [-2.89, 0.09, 47.98], [-8.77, 0.51, 47.85], [-5.95, 3.01, 47.73], [-4.43, 4.47, 46.46], [-10.28, 4.46, 46.46], [-1.49, 1.7, 46.48], [-5.96, 0.41, 45.22], [-8.75, 2.86, 45.1], [-2.9, 3.27, 44.97], [-0.08, 0.25, 44.84], [-10.3, 1.71, 43.58], [-4.41, 1.69, 43.57], [-7.36, 4.46, 43.59], [-0.1, 3.18, 42.33], [-2.89, 0.09, 42.21], [-8.77, 0.51, 42.08], [-5.95, 3.01, 41.95], [-4.43, 4.47, 40.69], [-10.28, 4.46, 40.69], [-1.49, 1.7, 40.71], [-5.96, 0.41, 39.44], [-8.75, 2.86, 39.32], [-2.9, 3.27, 39.19], [-0.08, 0.25, 39.07], [-10.3, 1.71, 37.8], [-4.41, 1.69, 37.8], [-7.36, 4.46, 37.82], [-0.1, 3.18, 36.56], [-2.89, 0.09, 36.44], [-8.7, 0.61, 36.32], [-5.93, 3.02, 36.17], [-4.39, 4.4, 34.83], [-10.28, 4.57, 35.07], [-1.56, 1.73, 34.94], [-5.67, 0.53, 33.59], [-8.6, 3.19, 33.68], [-2.82, 3.23, 33.27], [-0.05, 0.27, 33.33], [-10.31, 2.0, 32.64], [-4.04, 1.45, 31.66], [-7.43, 5.0, 32.01], [-10.71, 2.13, 30.35], [-6.23, 2.82, 30.92]], "relaxed_positions_A": [[-5.86, 2.75, 7.78], [-3.9, 1.4, 7.76], [-7.81, 0.0, 9.7], [-5.86, 4.15, 9.7], [-5.86, 2.77, 11.65], [-7.82, 1.38, 11.65], [-7.82, 0.0, 13.61], [-5.87, 4.15, 13.61], [-5.87, 2.77, 15.56], [-7.82, 1.38, 15.56], [-7.82, 5.53, 17.52], [-5.87, 4.15, 17.52], [-5.87, 2.77, 19.47], [-7.82, 1.38, 19.47], [-7.82, 0.0, 21.43], [-5.87, 4.15, 21.43], [-5.87, 2.77, 23.39], [-7.82, 1.38, 23.39], [-7.81, 0.01, 25.39], [-5.86, 4.14, 25.35], [-5.86, 2.73, 27.28], [-7.87, 1.36, 27.42], [-7.93, 5.36, 29.39], [-5.83, 4.22, 29.14], [-5.86, 3.64, 6.53], [-3.9, 0.52, 6.56], [-1.95, 2.75, 7.78], [-11.72, 1.4, 7.76], [-3.9, 0.0, 9.7], [-1.95, 4.15, 9.7], [-1.95, 2.77, 11.65], [-3.91, 1.38, 11.65], [-3.91, 0.0, 13.61], [-1.96, 4.15, 13.61], [-1.96, 2.77, 15.56], [-3.91, 1.38, 15.56], [-3.91, 5.53, 17.52], [-1.96, 4.15, 17.52], [-1.96, 2.77, 19.47], [-3.91, 1.38, 19.47], [-3.91, 0.0, 21.43], [-1.96, 4.15, 21.43], [-1.96, 2.77, 23.39], [-3.91, 1.38, 23.39], [-3.9, 0.03, 25.39], [-1.98, 4.13, 25.36], [-1.94, 2.89, 27.41], [-3.87, 1.41, 27.39], [-3.8, 0.0, 29.34], [-1.99, 3.95, 29.68], [-1.95, 3.64, 6.53], [-11.72, 0.52, 6.56], [-9.77, 2.75, 7.78], [-7.81, 1.4, 7.76], [-11.72, 0.0, 9.7], [-9.77, 4.15, 9.7], [-9.77, 2.77, 11.65], [-11.73, 1.38, 11.65], [0.0, 0.0, 13.61], [-9.78, 4.15, 13.61], [-9.78, 2.77, 15.56], [0.0, 1.38, 15.56], [0.0, 5.53, 17.52], [-9.78, 4.15, 17.52], [-9.78, 2.77, 19.47], [0.0, 1.38, 19.47], [0.0, 0.0, 21.43], [-9.78, 4.15, 21.43], [-9.78, 2.77, 23.39], [0.0, 1.38, 23.39], [-0.04, 5.5, 25.29], [-9.77, 4.18, 25.3], [-9.81, 2.7, 27.15], [-0.08, 1.4, 27.2], [-0.12, 5.39, 29.01], [-9.93, 3.98, 29.13], [-9.77, 3.64, 6.53], [-7.81, 0.52, 6.56], [-11.62, 3.01, 53.97], [-3.14, 0.21, 53.92], [-4.02, 4.79, 52.01], [-10.73, 4.1, 51.93], [-1.6, 1.67, 52.59], [-5.92, 0.4, 51.03], [-8.72, 2.86, 50.92], [-2.78, 3.2, 50.74], [-0.17, 0.39, 50.65], [-10.26, 1.68, 49.36], [-4.38, 1.7, 49.37], [-7.32, 4.46, 49.39], [-0.07, 3.17, 48.12], [-2.86, 0.08, 48.0], [-8.74, 0.5, 47.87], [-5.92, 3.0, 47.75], [-4.41, 4.46, 46.48], [-10.25, 4.45, 46.48], [-1.46, 1.69, 46.5], [-5.93, 0.4, 45.24], [-8.73, 2.85, 45.12], [-2.87, 3.26, 44.98], [-0.06, 0.24, 44.86], [-10.27, 1.7, 43.6], [-4.38, 1.68, 43.59], [-7.33, 4.45, 43.61], [-0.07, 3.17, 42.35], [-2.86, 0.08, 42.23], [-8.74, 0.5, 42.1], [-5.92, 3.0, 41.97], [-4.41, 4.46, 40.71], [-10.25, 4.45, 40.71], [-1.46, 1.69, 40.73], [-5.93, 0.4, 39.46], [-8.73, 2.85, 39.34], [-2.87, 3.26, 39.21], [-0.06, 0.24, 39.09], [-10.27, 1.7, 37.82], [-4.38, 1.68, 37.82], [-7.33, 4.45, 37.84], [-0.07, 3.17, 36.58], [-2.86, 0.08, 36.46], [-8.67, 0.6, 36.35], [-5.9, 3.01, 36.19], [-4.38, 4.4, 34.83], [-10.25, 4.55, 35.08], [-1.53, 1.72, 34.95], [-5.63, 0.53, 33.57], [-8.53, 3.17, 33.74], [-2.8, 3.23, 33.29], [0.0, 0.27, 33.35], [-10.22, 1.99, 32.64], [-4.0, 1.49, 31.61], [-7.39, 4.95, 32.03], [-10.79, 2.21, 30.4], [-6.22, 2.79, 30.89]], "largest_force_eV_per_A": 0.031}, "notes_on_the_results": {"warnings": ["Alone, the slab of SiGe has states deep in its gap, as a face that isn't fully reconstructed does. Its bare levels, the dipole and the work may therefore be far from a real surface's, and so may the line-up where the crystals hardly bond.", "ZnIn₂Se₄'s bare levels, and so the dipole, are those of its partly filled plane, and may be far from a real surface's. So may the line-up, where the crystals hardly bond.", "The joined cell has rearranged, moving an atom of Se in ZnIn₂Se₄ by 2.7 Å, and another search could end elsewhere.", "The crystals have begun to react or mix, and the values include that. These atoms have lost at least half of their shortest bonds to their own crystal, and are bonded to the other: 1 Se of ZnIn₂Se₄ (from In to Si)."]}, "run_times": ["structure search with the learned potential PET-MAD and D3 (134 atoms): 256 s on 16 vCPUs (AMD EPYC).", "r²SCAN+rVV10 potentials and edges of a bulk crystal in our DFT code, 2 runs (2 to 7 atoms): 3 to 6 s each on 16 vCPUs (AMD EPYC).", "HSE06 band edges of a bulk crystal in our DFT code, 2 runs (2 to 7 atoms): 4 to 12 s each on 16 vCPUs (AMD EPYC).", "r²SCAN+rVV10 relaxation of a slab in our DFT code, 3 runs (56 to 134 atoms): 138 to 588 s each on 16 vCPUs (AMD EPYC, Intel Xeon).", "r²SCAN+rVV10 single point of a slab in our DFT code, 3 runs (56 to 134 atoms): 28 to 184 s each on 16 vCPUs (AMD EPYC, Intel Xeon)."]}